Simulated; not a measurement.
{"series": "Adsorption of compounds of Mo on bare anatase TiO₂(101)", "what_changes": "the ligands", "about": "These values are gathered from the members' own records, and the series may have further members that aren't given here. A pair of members is compared in the methods that have both. The methods disagree on it if two put it in opposite orders, each by more than any stated margin, and it's otherwise too close to tell if one is within that margin. Signs are counted likewise. A percentage is null where the mean size is within the margin. Agreement between methods doesn't show that they're right.", "quantities": [{"quantity": "adsorption energy, in eV", "methods_and_checks": ["Plane-wave PAW DFT, with one adsorbate in a periodic slab's cell. A learned potential proposed the poses, r²SCAN+rVV10 relaxed the best, and the other functionals took its lowest structure, which they relaxed again on metals and left as it was elsewhere, so another form may be lower in them. Each value is for the lowest structure found in which the adsorbate stays whole, counted from the clean slab and the free adsorbate, and is negative for binding. A member that reacted in every start, or in effect in its lowest structure, is missing. Reactions weren't searched for and no barrier was calculated, so a member with no remark on a lower product may be only metastable too. Members can also differ in their cell, as each one's coverage shows, and unlike surfaces in their slab's thickness and in how fully they're ended."], "members": [{"member": "MoO2Cl2", "note": "0.9 per nm²; Mo bonded to the surface's O at 1.91 Å, with 1 Mo–Cl bond much stretched; its class is unchecked against measurements; its own record has a doubt", "r²SCAN+rVV10": -1.69, "rev-vdW-DF2": -1.33, "RPBE-D3": -1.43, "HSE06-D3": -1.86, "ωB97M-V": -1.61}, {"member": "MoOCl4", "note": "0.9 per nm²; Mo bonded to the surface's O at 1.90 Å, with 1 Mo–Cl bond much stretched; the search also met a lower product of a reaction, at -1.72 eV in r²SCAN+rVV10; its class is unchecked against measurements; its own record has a doubt", "r²SCAN+rVV10": -1.63, "rev-vdW-DF2": -1.28, "RPBE-D3": -1.45, "HSE06-D3": -1.86, "ωB97M-V": -1.68}, {"member": "MoCl5", "note": "0.9 per nm²; Mo bonded to the surface's O at 1.81 Å; its class is unchecked against measurements", "r²SCAN+rVV10": -2.1, "rev-vdW-DF2": -1.67, "RPBE-D3": -1.76, "HSE06-D3": -2.4, "ωB97M-V": -2.2}, {"member": "MoF6", "note": "0.9 per nm²; Mo bonded to the surface's O at 2.07 Å; the search also met a lower product of a reaction, at -2.15 eV in r²SCAN+rVV10; its class is unchecked against measurements", "r²SCAN+rVV10": -0.65, "rev-vdW-DF2": -0.25, "RPBE-D3": -0.05, "HSE06-D3": -0.46, "ωB97M-V": -0.53}, {"member": "Mo(CO)6", "note": "0.9 per nm²; O bonded to the surface's Ti at 2.58 Å; its class is unchecked against measurements", "r²SCAN+rVV10": -0.88, "rev-vdW-DF2": -0.6, "RPBE-D3": -0.55, "HSE06-D3": -0.96, "ωB97M-V": -0.91}], "agreement": {"margin": 0.05, "all methods": {"on_each_member's_sign": {"agree": 4, "disagree": 0, "too_close_to_tell": 1}, "on_each_pair's_order": {"agree": 9, "disagree": 1}}, "rev-vdW-DF2 against r²SCAN+rVV10": {"on_each_member's_sign": {"agree": 5, "disagree": 0}, "on_each_pair's_order": {"agree": 9, "disagree": 0, "too_close_to_tell": 1}, "mean_difference": 0.364, "mean_absolute_difference_as_percent_of_the_mean_size": 26.2, "mean_absolute_difference_in_changes_between_members_as_percent_of_their_mean_size": 9.4}, "RPBE-D3 against r²SCAN+rVV10": {"on_each_member's_sign": {"agree": 4, "disagree": 0, "too_close_to_tell": 1}, "on_each_pair's_order": {"agree": 9, "disagree": 0, "too_close_to_tell": 1}, "mean_difference": 0.342, "mean_absolute_difference_as_percent_of_the_mean_size": 24.6, "mean_absolute_difference_in_changes_between_members_as_percent_of_their_mean_size": 24.8}, "HSE06-D3 against r²SCAN+rVV10": {"on_each_member's_sign": {"agree": 5, "disagree": 0}, "on_each_pair's_order": {"agree": 9, "disagree": 0, "too_close_to_tell": 1}, "mean_difference": -0.118, "mean_absolute_difference_as_percent_of_the_mean_size": 14.0, "mean_absolute_difference_in_changes_between_members_as_percent_of_their_mean_size": 30.5}, "ωB97M-V against r²SCAN+rVV10": {"on_each_member's_sign": {"agree": 5, "disagree": 0}, "on_each_pair's_order": {"agree": 9, "disagree": 1}, "mean_difference": 0.004, "mean_absolute_difference_as_percent_of_the_mean_size": 5.5, "mean_absolute_difference_in_changes_between_members_as_percent_of_their_mean_size": 15.4}}}]}